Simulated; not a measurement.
{"property": "cleavage with guests", "host": "Ru", "host_structure": "hcp", "plane": "(0 0 0 1)", "guest": "Rh on Ru sites", "coverage": "3.95 per nm², which is 1 in 4 of the plane's own cells", "series": ["The cleavage of hcp Ru on (0 0 0 1), with guests on Ru sites, 1 in 4 cells", "The cleavage of hcp Ru on (0 0 0 1), with Rh on Ru sites"], "definition": "The guests lie in an ordered sheet at the cut. The work of separation is the energy to part the crystal at a cut, per unit area, and so is the sum of the two new faces' energies. The rigid one moves the two sides apart with no atom relaxed, and the traction is its slope with the opening. The relaxed work's change for each guest is the guest's energy on the new face less that in the crystal, which is the segregation energy in Rice and Wang's theory of embrittlement. A negative one weakens the crystal. The number of guests is fixed, as in a fast fracture, and every cell is neutral. The relaxed work takes them from their lowest form in the crystal to their lowest on a face, and the rigid one parts the crystal as it has relaxed around them. The rigid values are those of one cut. The cut one layer further along, or one that leaves the guests on the other half, can be weaker. Other defects of the same atoms in the crystal, such as an interstitial guest beside a vacancy, weren't searched, and may be lower. The z axis is the plane's normal, so a slab's upper face is (0 0 0 1).", "method": "r²SCAN in VASP 6.6.1 (a patched build), on 32 sites that are 17.0 Å thick, in a cell of 5.41 × 5.41 Å at 60°, with about 12.5 Å of vacuum once they're apart. The learned potential PET-MAD ranked the plane's cuts, of which r²SCAN's lowest was taken, and searched the clean faces for a reconstruction in this cell. It then relaxed the guest from the faces' outermost Ru sites, and from each sort of Ru site in the crystal, in 22 relaxations. r²SCAN relaxed the lowest forms, and every value and structure here is DFT's. In the crystal the plane's lattice and the cell's lean were held, and its height relaxed on the coarser mesh, so the traction at no opening isn't quite zero. Moments were tried with the guest in the crystal and on a face. In the guest's relaxations, the host's own atoms were given moments only on a face whose clean form has some. Proposed forms in which a layer peels off, or a whole dense plane of a clean face slides onto other sites, were left out, since in a metastable crystal they begin another phase. The slab's middle, with 8 of its atoms, was held as in the crystal. The rest was relaxed on 25 k-points, and the energy is on 75 k-points, with Methfessel–Paxton smearing of 0.16 eV and, where its faces differ, a dipole correction. A relaxation had that only if the slab has a gap and its two vacuum levels differ by over 1 eV. The closed cell has the same points in the plane, and its cut was opened by lengthening its third vector, with fewer points along that as it opens, which can move the curve's tail by up to 3% of the work. All values are from plane waves to 600 eV and the PAW datasets Ru_sv_GW and Rh_sv_GW. Stresses were corrected for the basis's Pulay stress. Moments, parallel on each face, were tried on any d elements among the atoms that lose bonds. A magnetic state is given if it's over 4 meV lower, so where moments are just setting in, a traction can be too high by a few per cent of the peak. PBEsol, RPBE and r²SCAN+rVV10 repeated the key energies, and the traction at r²SCAN's peak, as single points on its structures, strained to their own lattices, but for r²SCAN+rVV10, which is on r²SCAN's. The other functionals had the starting moments of r²SCAN's magnetic states, and tried no others. Bader's charges are from critic2. Neighbours are listed out to 3.22 Å, or to 1.22 times the nearest one's distance if that is more, and gaps are those on the k-mesh. There is no spin–orbit coupling, zero-point motion or temperature.", "known_errors": "On the cases calculated so far, the main method missed its check against published measurements, most of them taken from abstracts or at second hand: against solutes' measured enthalpies of segregation to elements' surfaces, the sign was right in 63 of 69. The size was off by 85% (0.33 eV) at the median of 30, and typically 1.7 times the measured one, and the order was right in 87% of the pairs whose measurements differ by over 30%. In a few tests, a finer k-mesh, a thicker slab or single points in a second code, our DFT code, moved a guest's change in the relaxed work by about 0.01 eV, or under 1% of its cell's work. A harder search of 9 random cases moved none by over 0.01 eV. Those forms are included, but a face, or a guest on a site, may have a lower one too. The changes in the rigid work and the traction depend far more on the guest's form, and on how it lies to the cut: with N in AlN, two equally low forms give the first as 0.0 and −1.0 eV. ", "change_in_the_relaxed_work_eV_per_guest": {"r2SCAN": -0.35, "PBEsol": -0.34, "RPBE": -0.35, "r2SCAN+rVV10": -0.33}, "agreement_on_that_change": "The methods agree on the sign. They span 0.02 eV, or 6% of their mean size.", "change_in_the_relaxed_work_percent": {"r2SCAN": -3.8, "PBEsol": -3.6, "RPBE": -4.4, "r2SCAN+rVV10": -3.2}, "change_in_the_rigid_work_eV_per_guest": {"r2SCAN": -0.42, "PBEsol": -0.41, "RPBE": -0.41, "r2SCAN+rVV10": -0.42}, "change_in_the_peak_traction_percent": {"r2SCAN": -3.5, "PBEsol": -3.0, "RPBE": -3.8, "r2SCAN+rVV10": -3.2}, "agreement_on_the_traction's_change": "The methods agree on the sign. They span 0.8 percentage points, or 24% of their mean size.", "relaxed_work_of_separation_J_per_m2": {"with_guests": {"r2SCAN": 5.52, "PBEsol": 5.9, "RPBE": 4.65, "r2SCAN+rVV10": 6.32}, "clean": {"r2SCAN": 5.74, "PBEsol": 6.12, "RPBE": 4.87, "r2SCAN+rVV10": 6.53}}, "peak_traction_GPa": {"with_guests": {"r2SCAN": 38.2, "PBEsol": 40.8, "RPBE": 33.6, "r2SCAN+rVV10": 40.7}, "clean": {"r2SCAN": 39.6, "PBEsol": 42.1, "RPBE": 34.9, "r2SCAN+rVV10": 42.0}}, "cut": {"bonds_broken_in_the_cell": "12 Ru–Ru of 2.64 Å", "outermost_atoms": "4 Ru on both faces", "gap_between_its_atomic_planes_ang": 2.13}, "perfect_crystal_r2SCAN": {"space_group": "P6_3/mmc (194)", "conventional_cell_to_which_the_indices_refer": {"a_ang": 2.704, "c_ang": 4.26, "gamma": 120.0}, "atoms": [{"element": "Ru", "neighbours_ang": "6 Ru at 2.641, 6 Ru at 2.704", "bader_charge_e": 0.0}]}, "guest_in_the_crystal_r2SCAN": {"distance_from_the_cut's_middle_ang": 1.07, "neighbours_ang": "6 Ru at 2.649, 6 Ru at 2.704", "bader_charge_e": -0.22, "expansion_along_the_normal_on_the_coarser_mesh_ang": -0.06, "that_on_the_finer_mesh_estimated_from_its_remaining_stress_ang": 0.01, "starts_on_the_coarser_mesh": [{"start": "one of the search's", "ended": "as the one given"}], "structure": {"cell_ang": [[5.408, 0.0, 0.0], [2.704, 4.684, 0.0], [0.0, 0.0, 16.984]], "atoms_ang": ["Ru -1.352 -0.782 1.078", "Ru -1.352 0.781 3.192", "Ru -1.352 -0.782 5.309", "Ru -1.352 0.781 7.431", "Ru -1.352 -0.782 9.552", "Ru -1.352 0.781 11.670", "Ru -1.352 -0.782 13.783", "Ru 0.001 1.562 1.078", "Ru 0.002 3.121 3.184", "Ru 0.001 1.562 5.309", "Ru 0.001 3.122 7.431", "Ru 0.001 1.562 9.552", "Ru 0.002 3.121 11.677", "Ru 0.001 1.562 13.783", "Ru 0.006 3.119 15.923", "Ru 1.352 -0.781 1.058", "Ru 1.352 0.783 3.184", "Ru 1.352 -0.781 5.305", "Ru 1.352 0.782 7.431", "Ru 1.352 -0.781 9.556", "Ru 1.352 0.783 11.677", "Ru 1.352 -0.781 13.803", "Ru 1.352 0.787 15.923", "Ru 2.703 1.562 1.078", "Ru 2.702 3.121 3.184", "Ru 2.703 1.562 5.309", "Ru 2.703 3.122 7.431", "Ru 2.703 1.562 9.552", "Ru 2.702 3.121 11.677", "Ru 2.703 1.562 13.783", "Ru 2.698 3.119 15.923", "Rh -1.352 0.781 15.923"]}}, "guest_on_a_face_r2SCAN": {"face": "upper", "height_over_the_host's_outermost_atom_ang": 0.06, "neighbours_ang": "3 Ru at 2.614, 6 Ru at 2.705", "bader_charge_e": -0.26, "work_function_eV": 5.0, "starts_on_the_coarser_mesh": [{"start": "one of the search's", "ended": "as the one given"}], "structure": {"cell_ang": [[5.408, 0.0, 0.0], [2.704, 4.684, 0.0], [0.0, 0.0, 27.4]], "atoms_ang": ["Ru -1.351 -0.782 6.337", "Ru -1.351 0.780 8.384", "Ru -1.351 -0.780 10.516", "Ru -1.351 0.780 12.641", "Ru -1.351 -0.781 14.771", "Ru -1.351 0.780 16.890", "Ru -1.351 -0.772 19.021", "Ru 0.003 1.562 6.337", "Ru 0.001 3.123 8.382", "Ru 0.000 1.560 10.516", "Ru 0.001 3.122 12.641", "Ru 0.001 1.561 14.771", "Ru 0.003 3.121 16.893", "Ru -0.006 1.557 19.021", "Ru 0.009 3.118 21.065", "Ru 1.354 -0.781 6.338", "Ru 1.354 0.780 8.382", "Ru 1.354 -0.781 10.520", "Ru 1.354 0.780 12.641", "Ru 1.354 -0.781 14.771", "Ru 1.354 0.783 16.893", "Ru 1.354 -0.781 19.031", "Ru 1.354 0.789 21.065", "Ru 2.704 1.562 6.337", "Ru 2.706 3.123 8.382", "Ru 2.707 1.560 10.516", "Ru 2.706 3.122 12.641", "Ru 2.706 1.561 14.771", "Ru 2.704 3.121 16.893", "Ru 2.713 1.557 19.021", "Ru 2.698 3.118 21.065", "Rh -1.351 0.780 21.123"]}}, "clean_slab_r2SCAN": {"work_function_eV": 4.99, "largest_move_from_the_crystal's_sites_ang": 0.09}, "rigid_opening_with_guests_r2SCAN": {"columns": ["opening_ang", "energy_J_per_m2", "traction_GPa"], "rows": ["0 | 0.0 | -1.71", "0.25 | 0.46 | 31.7", "0.45 | 1.169 | 37.9", "0.52 | 1.434 | 38.2", "0.65 | 1.923 | 37.4", "0.9 | 2.803 | 33.0", "1.4 | 4.139 | 20.8", "2.2 | 5.179 | 7.19", "apart | 5.653 | –"]}, "rigid_opening_clean_r2SCAN": {"columns": ["opening_ang", "energy_J_per_m2", "traction_GPa"], "rows": ["0 | 0.0 | 0.15", "0.25 | 0.514 | 33.9", "0.45 | 1.261 | 39.5", "0.5 | 1.456 | 39.6", "0.65 | 2.04 | 38.6", "0.9 | 2.95 | 34.0", "1.4 | 4.334 | 21.6", "2.2 | 5.421 | 7.57", "apart | 5.916 | –"]}, "run_times": ["r²SCAN relaxation of the crystal, in VASP (2 atoms): 491 s on 16 vCPUs (AMD EPYC).", "a search of cuts and their faces on the learned potential PET-MAD (8 atoms): 147 s on 16 vCPUs (AMD EPYC).", "r²SCAN relaxation of a slab, in VASP (8 atoms): 353 s on 16 vCPUs (AMD EPYC).", "r²SCAN trial of moments, in VASP (8 atoms): 485 s on 16 vCPUs (AMD EPYC).", "r²SCAN relaxation of a slab, from a shake, in VASP (8 atoms): 817 s on 16 vCPUs (AMD EPYC).", "a search of faces in a wider cell on the learned potential PET-MAD (32 atoms): 318 s on 16 vCPUs (AMD EPYC).", "r²SCAN relaxation of a slab, in VASP, 2 runs (32 atoms): 569 to 1,670 s each on 32 vCPUs (AMD EPYC).", "r²SCAN trial of moments, in VASP, 3 runs (32 atoms): 1,503 to 3,075 s each on 32 vCPUs (AMD EPYC, Intel Xeon).", "r²SCAN relaxation of a slab, from a shake, in VASP (32 atoms): 7,187 s on 32 vCPUs (AMD EPYC).", "a search of a guest's sites on the learned potential PET-MAD (32 atoms): 74 s on 16 vCPUs (Intel Xeon).", "r²SCAN single point of the closed cell, in VASP, 3 runs (32 atoms): 388 to 1,016 s each on 32 vCPUs (AMD EPYC, Intel Xeon).", "r²SCAN single point of a slab, in VASP, 4 runs (32 atoms): 1,122 to 3,752 s each on 32 vCPUs (AMD EPYC, Intel Xeon).", "r²SCAN single point of a partly opened cut, in VASP, 14 runs (32 atoms): 675 to 1,379 s each on 32 vCPUs (AMD EPYC, Intel Xeon).", "PBEsol relaxation of the crystal, in VASP (2 atoms): 73 s on 16 vCPUs (AMD EPYC).", "PBEsol single point of the closed cell, in VASP, 2 runs (32 atoms): 603 to 637 s each on 32 vCPUs (AMD EPYC).", "PBEsol single point of a slab, in VASP, 4 runs (32 atoms): 513 to 777 s each on 32 vCPUs (AMD EPYC).", "PBEsol single point of a partly opened cut, in VASP, 2 runs (32 atoms): 635 to 1,360 s each on 32 vCPUs (AMD EPYC).", "RPBE relaxation of the crystal, in VASP (2 atoms): 80 s on 16 vCPUs (AMD EPYC).", "RPBE single point of the closed cell, in VASP, 2 runs (32 atoms): 591 to 706 s each on 32 vCPUs (AMD EPYC).", "RPBE single point of a slab, in VASP, 4 runs (32 atoms): 513 to 816 s each on 32 vCPUs (AMD EPYC).", "RPBE single point of a partly opened cut, in VASP, 2 runs (32 atoms): 788 to 841 s each on 32 vCPUs (AMD EPYC).", "r²SCAN+rVV10 single point of the closed cell, in VASP, 2 runs (32 atoms): 766 to 1,085 s each on 32 vCPUs (AMD EPYC).", "r²SCAN+rVV10 single point of a slab, in VASP, 4 runs (32 atoms): 769 to 1,761 s each on 32 vCPUs (AMD EPYC, Intel Xeon).", "r²SCAN+rVV10 single point of a partly opened cut, in VASP, 2 runs (32 atoms): 1,276 to 1,291 s each on 32 vCPUs (AMD EPYC, Intel Xeon).", "r²SCAN relaxation of the crystal with its guest, in VASP (32 atoms): 1,150 s on 32 vCPUs (Intel Xeon)."]}